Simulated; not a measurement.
{"material": "P4/mmm TiAlN₂(001) [rock salt (100)] on R3m GeTe(11-20)", "family": "metals on semiconductors and insulators", "design": {"substrate": "GeTe", "film": "TiAlN2", "fit": 1}, "method": "One abrupt interface between two stoichiometric slabs in vacuum, at 0 K, with the film strained to the substrate. Indices are on the axes of each space group's standard setting. Each crystal was relaxed beforehand in r²SCAN+rVV10 in VASP. The learned potential PET-MAD ranked its faces and endings, and with D3 chose the arrangement, and but for magnetic metals and some other magnets set the film's thinning and inner displacements and each slab's far face, which DFT holds as they are. r²SCAN+rVV10 in our DFT code (PAW, 480 eV, dipole correction) relaxed up to 6 Å on each side of the interface, and the same atoms of each slab alone, for up to three pairs of endings. The values are those of the pair with the highest work of separation less the cost of its two cuts, which is the potential's less what the bare slabs gain in DFT. Band edges are those of the unstrained bulk crystals in HSE06, plus any spin–orbit shift, lined up by the atoms' potentials in each slab's middle, and followed to the interface along any field there. The spin–orbit shifts of GeTe are HSE06's own, on that build. They're how far the whole zone's edges move, against the mean potential, when the coupling is turned on.", "check_against_measurements": {"summary": "The barriers were compared with published measurements on 249 pairs, whatever face was measured and with a pair's two barriers related by its measured gap, and were 0.45 eV off for electrons and 0.53 for holes (root mean square), with the largest misses on wide gaps. Their differences between two substrates under one metal beat predicting none, though for electrons only narrowly without the gaps of over 5 eV, but those between two metals on one substrate didn't: they were 0.44 eV off against 0.38, though 70% of those measured at 0.2 eV or more had the right sign. The works were compared with those of 62 pairs, mostly from liquid drops on ceramics or glass and then raised by 28% (the median by which the solid metals' calculated surface energies exceed their liquids' measured surface tensions), and were 0.76 J/m² too high on average, most of all on nitrides, SiC and diamond, and their differences were worse than predicting none (1.04 against 0.54 J/m²). The dipole is unchecked. Where two metals' barriers were calculated to differ by 0.65 eV or more, the measured difference was typically a third of that, so a ranking of metals is the calculation's, and may not hold in real contacts. The 25 electron barriers that were calculated at 0.6 eV or less, with 1.5 eV or more for holes, were 0.5 eV too low on average. About a fifth of the library was added after this comparison: most of its magnets, ordered alloys and semimetals, every crystal of over 24 atoms, and those with Pr, Nd or a noble gas. Eleven electron barriers with those metals, seven of them Cr's, were then 0.77 eV off, or 0.43 without Cr on BN, which was 2.2 eV too low. Three more were stopped unfinished.", "properties": {"electron barrier": {"bar": "missed, with an error in a change of substrate of 0.63 eV, against a bar of 0.40 and 1.31 for predicting no change", "least_change_taken_as_resolved": "0.65 eV"}, "hole barrier": {"bar": "missed, with an error in a change of substrate of 0.80 eV, against a bar of 0.40 and 1.71 for predicting no change", "least_change_taken_as_resolved": "0.8 eV"}}, "failed": {"a barrier's change between two metals on one substrate": "an error of 0.44 eV, against a bar of 0.40 and 0.38 for predicting no change", "work of separation": "an error in a change of 1.04 J/m², against a bar of 0.45 and 0.54 for predicting no change"}}, "known_limit": "Against measurements of liquid metals on crystals with a gap, this method's works of separation did worse than predicting no change. They are those of ideal, clean faces, and can be many times the measured ones, above all on diamond, SiC and nitrides. Our DFT code often warns that a k-mesh, which is shifted off Γ, lacks the crystal's symmetry. For 107 bulk crystals with that warning, the HSE06 gaps were within 0.1 eV of VASP's. Its effect on the slabs is untested.", "warnings": ["Under this face, TiAlN₂'s ordered cell has planes with unlike shares of Al and Ti, where a random alloy's are alike. So its bare levels and the values belong to this ordering and ending, and needn't be the alloy's.", "TiAlN₂ is a small ordered cell, which stands for a crystal whose mixed atoms are usually disordered.", "Nothing tests how far the two crystals would react in time, or whether this interface could be grown. Other faces, endings or oxygen contents can give very different values."], "caution": "Some of these results are doubtful; see the notes after them.", "substrate": {"formula": "GeTe", "space_group": "R3m", "lattice_lengths_A": [4.177, 4.177, 10.751], "face": "(11-20)", "cells_in_the_ending": 1, "outer_planes_before_relaxing": "GeTe, GeTe at 2.1 Å", "on_the_relaxed_bare_face": "each element's outermost atom lies at a depth of 0.0 Å for Te and 0.2 Å for Ge", "hse06_gap_eV": 0.6, "r2scan_rvv10_gap_without_spin_orbit_coupling_eV": 0.55, "spin_orbit_coupling_included": true, "bare_ionisation_energy_eV": 4.68, "bare_electron_affinity_eV": 4.08}, "film": {"formula": "TiAlN2", "space_group": "P4/mmm", "lattice_lengths_A": [2.923, 2.923, 4.207], "face": "(001)", "cells_in_the_ending": 1, "outer_planes_before_relaxing": "TiN, AlN at 2.1 Å", "on_the_relaxed_bare_face": "each element's outermost atom lies at a depth of 0.0 Å for N, 0.0 Å for Ti and 2.1 Å for Al", "note": "The lattice lengths are the unstrained crystal's, and the bare levels the strained film's.", "bare_work_function_eV": 1.69}, "fit": "6 cells of TiAlN₂(001) on 2 of GeTe(11-20), with [100] along [2-201], in 51.9 Å² and 116 atoms; the film is strained by +3.8% and −2.6% in the plane and −0.1% along its normal", "values": {"electron_barrier_eV": 0.21, "hole_barrier_eV": 0.39, "work_of_separation_J_per_m2": 1.34, "shortest_distance_across_A": 2.65, "interface_dipole_eV": -2.6}, "standard_errors": {}, "definitions": {"electron_barrier_eV": "The substrate's conduction edge less the Fermi level.", "hole_barrier_eV": "The Fermi level less the substrate's valence edge.", "work_of_separation_J_per_m2": "The energy to part the interface into two relaxed slabs, with the film still strained.", "shortest_distance_across_A": "The shortest distance between an atom of the substrate and one of the film.", "interface_dipole_eV": "How far joining raises the film's levels against the substrate's, from where a common vacuum level puts them."}, "search": ["the learned potential PET-MAD, with D3's dispersion, relaxed 32 placings of 2 pairs of endings, and has a work of separation of 1.34 J/m² for this one", "GeTe ends, before relaxing and in one cell of its face, in GeTe, GeTe at 2.1 Å", "TiAlN₂ ends, before relaxing and in one cell of its face, in TiN, AlN at 2.1 Å", "TiAlN₂'s indices are on its ordered cell's axes, and its (001) is the (100) face of its parent rock salt"], "other_endings": ["in the same DFT with TiAlN₂ ending in AlN, TiN at 2.1 Å, which ranks 0.41 J/m² behind: electron barrier 0.21 eV, hole barrier 0.39 eV, dipole −1.64 eV and work of separation 0.93 J/m², with a bare work function of 2.65 eV for TiAlN₂ and Al–Ge nearest across (its joined cell's furthest atom, of Ge, moved 0.55 Å)"], "bonding": "shortest distance across 2.65 Å (Ti–Ge, the film's atom first); contacts within 1.17 times their covalent radii and 0.7 Å of both atoms' shortest: Ti–Ge 5.8 per nm² at 2.65–3.04 Å, Ti–Te 5.8 per nm² at 2.86–3.21 Å", "structure": {"cell_A": [[0.281, 6.002, 0.0], [-8.639, 0.0, 0.0], [0.0, 0.0, 48.0]], "symbols": "Ge Te Ge Te Ge Te Ge Te Ge Te Ge Te Ge Te Ge Te Ge Te Ge Te Ge Te Ge Te Ge Te Ge Te Ge Te Ge Te Ge Te Ge Te Ge Te Ge Te Ge Te Ge Te Al N Ti N Al N Ti N Al N Ti N Al N Ti N Al N Ti N Al N Ti N Al N Ti N Al N Ti N Al N Ti N Al N Ti N Al N Ti N Al N Ti N Al N Ti N Al N Ti N Al N Ti N Al N Ti N Al N Ti N Al N Ti N", "substrate_atoms": 44, "positions_from_the_learned_potential_A": [[-0.3, 0.07, 7.21], [-0.21, 2.76, 6.94], [-2.24, 2.94, 8.82], [-2.24, 5.78, 9.02], [-0.09, 0.08, 11.29], [-0.18, 2.79, 11.21], [-2.04, 2.99, 13.27], [-2.19, 5.79, 13.27], [0.26, 5.99, 15.36], [-0.17, 2.79, 15.36], [-2.04, 2.99, 17.45], [-2.19, 5.79, 17.45], [0.26, 5.99, 19.54], [-0.17, 2.79, 19.54], [-2.04, 2.99, 21.63], [-2.19, 5.79, 21.63], [-0.06, 0.03, 23.64], [-0.15, 2.78, 23.72], [-2.2, 2.89, 25.81], [-2.24, 5.72, 25.87], [-8.35, 0.18, 28.14], [-0.23, 2.82, 27.85], [-4.62, 0.07, 7.21], [-4.53, 2.76, 6.94], [-6.56, 2.94, 8.82], [-6.56, 5.78, 9.02], [-4.41, 0.08, 11.29], [-4.5, 2.79, 11.21], [-6.36, 2.99, 13.27], [-6.51, 5.79, 13.27], [-4.06, 5.99, 15.36], [-4.49, 2.79, 15.36], [-6.36, 2.99, 17.45], [-6.51, 5.79, 17.45], [-4.06, 5.99, 19.54], [-4.49, 2.79, 19.54], [-6.36, 2.99, 21.63], [-6.51, 5.79, 21.63], [-4.06, 5.94, 23.73], [-4.5, 2.77, 23.77], [-6.5, 2.95, 25.79], [-6.48, 5.79, 25.94], [-4.5, 0.03, 27.71], [-4.45, 2.75, 27.72], [0.01, 1.29, 40.97], [-7.13, 2.78, 41.06], [-7.12, 2.78, 38.91], [0.01, 1.28, 38.9], [0.01, 1.28, 36.83], [-7.12, 2.78, 36.83], [-7.12, 2.79, 34.75], [0.01, 1.29, 34.77], [0.01, 1.29, 32.71], [-7.11, 2.78, 32.69], [-7.14, 2.78, 30.62], [-0.0, 1.29, 30.78], [-5.75, 1.29, 40.97], [-4.25, 2.78, 41.06], [-4.24, 2.78, 38.91], [-5.75, 1.28, 38.9], [-5.75, 1.28, 36.83], [-4.24, 2.78, 36.83], [-4.24, 2.78, 34.75], [-5.75, 1.28, 34.77], [-5.75, 1.28, 32.67], [-4.24, 2.79, 32.68], [-4.26, 2.78, 30.57], [-5.76, 1.28, 30.7], [-2.87, 1.29, 40.97], [-1.37, 2.78, 41.06], [-1.36, 2.78, 38.91], [-2.87, 1.28, 38.9], [-2.87, 1.28, 36.83], [-1.36, 2.78, 36.83], [-1.37, 2.78, 34.75], [-2.87, 1.28, 34.77], [-2.87, 1.29, 32.66], [-1.37, 2.78, 32.7], [-1.35, 2.78, 30.59], [-2.86, 1.28, 30.66], [0.15, 4.29, 40.97], [-6.98, 5.78, 41.06], [-6.98, 5.78, 38.91], [0.15, 4.28, 38.9], [0.15, 4.28, 36.83], [-6.98, 5.79, 36.83], [-6.98, 5.78, 34.75], [0.15, 4.29, 34.77], [0.15, 4.29, 32.7], [-6.97, 5.79, 32.71], [-6.97, 5.79, 30.6], [0.15, 4.29, 30.77], [-5.61, 4.29, 40.97], [-4.11, 5.78, 41.06], [-4.1, 5.78, 38.91], [-5.61, 4.28, 38.9], [-5.61, 4.28, 36.83], [-4.1, 5.79, 36.83], [-4.1, 5.78, 34.75], [-5.61, 4.29, 34.77], [-5.61, 4.29, 32.66], [-4.1, 5.78, 32.68], [-4.1, 5.78, 30.58], [-5.63, 4.29, 30.68], [-2.73, 4.29, 40.97], [-1.23, 5.78, 41.06], [-1.22, 5.78, 38.91], [-2.73, 4.28, 38.9], [-2.73, 4.28, 36.83], [-1.22, 5.79, 36.83], [-1.23, 5.78, 34.75], [-2.73, 4.28, 34.77], [-2.74, 4.28, 32.66], [-1.24, 5.78, 32.7], [-1.21, 5.78, 30.64], [-2.72, 4.28, 30.65]], "relaxed_positions_A": [[-0.3, 0.07, 7.21], [-0.21, 2.76, 6.94], [-2.24, 2.94, 8.82], [-2.24, 5.78, 9.02], [-0.09, 0.08, 11.29], [-0.18, 2.79, 11.21], [-2.04, 2.99, 13.27], [-2.19, 5.79, 13.27], [0.26, 5.99, 15.36], [-0.17, 2.79, 15.36], [-2.04, 2.99, 17.45], [-2.19, 5.79, 17.45], [0.26, 5.99, 19.54], [-0.17, 2.79, 19.54], [-2.04, 2.99, 21.63], [-2.19, 5.79, 21.63], [-0.08, 0.03, 23.62], [-0.15, 2.78, 23.71], [-2.17, 2.9, 25.84], [-2.25, 5.72, 25.85], [-8.35, 0.19, 28.16], [-0.19, 2.83, 27.85], [-4.62, 0.07, 7.21], [-4.53, 2.76, 6.94], [-6.56, 2.94, 8.82], [-6.56, 5.78, 9.02], [-4.41, 0.08, 11.29], [-4.5, 2.79, 11.21], [-6.36, 2.99, 13.27], [-6.51, 5.79, 13.27], [-4.06, 5.99, 15.36], [-4.49, 2.79, 15.36], [-6.36, 2.99, 17.45], [-6.51, 5.79, 17.45], [-4.06, 5.99, 19.54], [-4.49, 2.79, 19.54], [-6.36, 2.99, 21.63], [-6.51, 5.79, 21.63], [-4.07, 5.94, 23.72], [-4.5, 2.79, 23.71], [-6.48, 2.99, 25.76], [-6.52, 5.8, 25.91], [-4.55, 0.07, 27.69], [-4.47, 2.74, 27.71], [0.01, 1.28, 41.0], [-7.12, 2.78, 41.08], [-7.12, 2.78, 38.93], [0.01, 1.28, 38.93], [0.01, 1.28, 36.86], [-7.11, 2.78, 36.86], [-7.11, 2.78, 34.76], [0.01, 1.28, 34.78], [0.02, 1.27, 32.69], [-7.1, 2.78, 32.68], [-7.14, 2.77, 30.58], [0.01, 1.28, 30.75], [-5.75, 1.28, 41.0], [-4.24, 2.78, 41.08], [-4.24, 2.78, 38.93], [-5.74, 1.28, 38.93], [-5.74, 1.28, 36.86], [-4.23, 2.78, 36.86], [-4.23, 2.78, 34.76], [-5.74, 1.28, 34.78], [-5.75, 1.27, 32.66], [-4.23, 2.78, 32.68], [-4.25, 2.77, 30.56], [-5.75, 1.27, 30.69], [-2.87, 1.28, 41.0], [-1.36, 2.78, 41.08], [-1.36, 2.78, 38.93], [-2.87, 1.28, 38.93], [-2.87, 1.28, 36.86], [-1.36, 2.78, 36.86], [-1.36, 2.78, 34.76], [-2.87, 1.28, 34.79], [-2.86, 1.28, 32.65], [-1.37, 2.78, 32.69], [-1.34, 2.78, 30.56], [-2.85, 1.28, 30.64], [0.15, 4.28, 41.0], [-6.98, 5.78, 41.08], [-6.97, 5.78, 38.93], [0.15, 4.28, 38.93], [0.16, 4.28, 36.86], [-6.97, 5.78, 36.86], [-6.97, 5.78, 34.77], [0.15, 4.28, 34.78], [0.16, 4.29, 32.68], [-6.96, 5.78, 32.71], [-6.96, 5.79, 30.53], [0.16, 4.28, 30.75], [-5.6, 4.28, 41.0], [-4.1, 5.78, 41.08], [-4.09, 5.78, 38.93], [-5.6, 4.28, 38.93], [-5.6, 4.28, 36.86], [-4.09, 5.78, 36.86], [-4.09, 5.78, 34.76], [-5.6, 4.28, 34.78], [-5.61, 4.28, 32.65], [-4.08, 5.78, 32.68], [-4.1, 5.76, 30.56], [-5.61, 4.28, 30.66], [-2.73, 4.28, 41.0], [-1.22, 5.78, 41.08], [-1.22, 5.78, 38.93], [-2.72, 4.28, 38.93], [-2.72, 4.28, 36.86], [-1.21, 5.78, 36.86], [-1.22, 5.78, 34.76], [-2.73, 4.28, 34.79], [-2.73, 4.28, 32.65], [-1.23, 5.78, 32.68], [-1.21, 5.77, 30.58], [-2.72, 4.28, 30.63]], "largest_force_eV_per_A": 0.048}, "notes_on_the_results": {"warnings": ["The comparison with measurements had no search of the whole zone, and took every spin–orbit shift from r²SCAN, so it doesn't test how the edges of GeTe are found here."]}, "run_times": ["structure search with the learned potential PET-MAD and D3 (116 atoms): 154 s on 16 vCPUs (AMD EPYC).", "r²SCAN+rVV10 potentials and edges of a bulk crystal in our DFT code (2 atoms): 11 s on 16 vCPUs (AMD EPYC).", "HSE06 band edges of a bulk crystal in our DFT code (2 atoms): 11 s on 16 vCPUs (AMD EPYC).", "r²SCAN+rVV10 relaxation of a slab in our DFT code, 5 runs (44 to 116 atoms): 57 to 352 s each on 16 vCPUs (AMD EPYC, Intel Xeon).", "r²SCAN+rVV10 single point of a slab in our DFT code, 5 runs (44 to 116 atoms): 37 to 242 s each on 16 vCPUs (AMD EPYC).", "HSE06 band edges of GeTe, at listed points and over the zone, in our DFT code (2 atoms): 11 s on 16 vCPUs (AMD EPYC).", "HSE06 band edges of GeTe over the zone, without and with spin–orbit coupling, each started from r²SCAN, in our DFT code (2 atoms): 110 s on 16 vCPUs (Intel Xeon)."]}